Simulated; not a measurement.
{"property": "local vibrational modes of a defect", "host": "silicon", "formula": "Si", "defect": "C on a site of Si paired with an interstitial H", "symbol": "C_Si–H_i", "charge": "-1", "space_group_of_the_host": "Fd-3m", "series": ["Local modes of an interstitial H paired with another defect, in silicon", "Local modes of C_Si–H_i in silicon, by charge", "Local modes of C_Si–H_i(-1) across hosts"], "method": "Every value is calculated by DFT, and not measured, in the plane-wave PAW program VASP 6.6.1, and is in the meta-GGA r²SCAN unless it's under another method's name. The cell has 216 sites, on the lattice of r²SCAN in our DFT code, with one mean-value k-point, a cutoff of 500 eV and the PAW files C_GW_new, H_GW and Si. Its charge has a uniform background, and its forces no correction for that. Each run began with a rough one in PBEsol, from neutral atoms, whose mismatch in charge can set off a BRMIX warning there. The form and spin that it starts from were the lowest at this charge in HSE06, in a search of many sites, shapes and spins in our DFT code, on an earlier build, in which this charge is stable for some Fermi levels. That leaves out states whose carrier spreads into the host's bands. Such a search misses a lower form in about 4% of cases. r²SCAN relaxed that start, and moved each light atom (H#2 and C#1) by ±0.02 Å along three axes. The other force constants began as the perfect supercell's in r²SCAN, with guessed springs for new bonds. Those that a local mode needs were then calculated, by further moves along it, until at least 95% of it lay along calculated moves. That analysis is by our own code. To compare methods, r²SCAN, the screened hybrid HSE06 and the GGAs PBEsol and RPBE were each set to relax the defect in a cell of 64 sites with one k-point, and to move it there along the highest of those modes, up to three (only the highest of a degenerate set), allowing for a small change in their shape. All keep that one lattice. Each method's own would change its values. A stretch's anharmonic levels solve Schrödinger's equation on r²SCAN's curve along that mode alone. That leaves out its coupling to bends, rotation and the neighbours' own motion, which matters most for H between two atoms or in a strong hydrogen bond. There is no dispersion term, spin–orbit coupling, temperature or zero-point expansion of the lattice.", "lab_check": "For modes of H, r²SCAN passed a check against 43 measured lines, mostly stretches, in Si, Ge, III–V and II–VI compounds and oxides. Taking the anharmonic fundamental where one is given, it was 3.3% off on average and 12% at worst, and its changes between defects in one host were 15% off, with the right sign in all 61 that were over 3%. Ten of those stretches have only a harmonic value, which was 5% too high on average. With the same anharmonic shifts, HSE06 was about 4% off (mostly too high), PBEsol 6% (mostly too low) and RPBE 3%. For modes of heavier atoms, r²SCAN passed a check against 45 measured lines in semiconductors, with none in an oxide. It found no mode for one. Its harmonic values of the rest were 2.0% off on average and 9% at worst, and its changes between defects in one host were 8% off, with the right sign in 269 of the 270 that were over 3%. HSE06 was about 2% off, and PBEsol and RPBE 3 to 4% too low. Over both H and heavier atoms, 45 isotope shifts were 4.6% off. Most of the measured lines were read in abstracts, reviews and tables, and no mode in a gap of the host's bands was among them.", "known_error": "In four defects in silicon, a 2×2×2 k-mesh changed the local modes in this cell by at most 1.3%. But it changed the two of H beside Pt by 6% and 25%, and H beside Ag didn't converge on it, so a defect with a deep level and a soft bond can be much further off. Harder PAW files at 950 eV changed 115 defects' modes by 0.5% on average and 7% at most. Moving every atom changed three defects' by at most 0.2%. A mode near a band's edge can count as local in one cell and not in another, and one can be missed if it's weakly localised, above all in a gap, or if it lies mostly on a displaced neighbour. Under 1,000 cm⁻¹ HSE06's values, which come from its forces, are now and then rough. ", "definitions": "A local mode here lies outside the perfect crystal's phonon bands (over 1% above their top, or in a gap and 2.5% clear of them), and has at least 30% of its kinetic energy on the light atoms and their neighbours. The defect's other atoms may have modes of their own, which are given apart, and only where they were calculated and lie over 2% above the bands. The point group is that of the atoms within about 3 Å of the defect, to 0.05 Å. Modes that it makes degenerate are given as one, at their mean, since the cell's shape and its k-points can split them, and can lower the point group too. Wavenumbers are harmonic unless they're called anharmonic, and are for each element's commonest isotope. Whether a mode shows in infrared absorption or Raman scattering isn't calculated. A light atom's force constants and own wavenumbers are with every other atom held, along its three principal axes, and aren't lines of a spectrum. Its quartiles are those of the wavenumbers among which its kinetic energy along that axis is shared once all atoms move. Inside the host's bands these are rough, since they rest mostly on the perfect crystal's force constants, and are no sharp lines. A small v is a vacancy.", "notes": ["In the search this charge was stable over less than 0.15 eV of Fermi levels in HSE06 and not stable in r²SCAN, so it may not occur in equilibrium."], "structure_in_r²SCAN": {"shape": "One C lies 0.51 Å from a 4-fold site of Si, with 1 H at 1.14 Å and 3 Si at 1.95 to 1.96 Å. One H lies between the sites, with 1 C at 1.14 Å and 1 Si at 2.03 Å. Those two atoms are 1.14 Å apart.", "point_group": "C3v", "atoms_Å": {"C#1": "0.000 0.000 0.000", "H#2": "0.659 -0.661 -0.659", "Si#3": "-0.995 0.984 -1.359", "Si#4": "1.358 0.985 0.996", "Si#5": "-0.990 -1.375 0.988"}, "largest_force_left_eV/Å": 0.003}, "electrons_in_r²SCAN": {"net_spin_μB": 0, "least_gap_within_one_spin_at_the_k_point_eV": 0.41, "energies_of_other_net_spins_above_it_unrelaxed_with_64_sites_and_one_k_point_eV": {"2 μB": 0.45}}, "top_of_the_host's_phonon_bands_in_r²SCAN": "519 cm⁻¹, from the force constants of a perfect cell of 216 sites.", "local_modes": [{"r²SCAN_wavenumber_cm⁻¹": 2243, "degeneracy": 1, "lies": "332% above the host's phonon bands", "motion": "It mainly stretches C#1–H#2.", "shares_of_its_kinetic_energy": {"H#2": 0.93, "C#1": 0.07}, "moves_for_a_longest_of_1": {"C#1": "-0.05 0.05 0.05", "H#2": "0.58 -0.57 -0.58"}, "changes_of_bonds_with_those_moves": {"C#1–H#2": 1.08}, "direction_of_H#2's_move": "1° from a ⟨111⟩ direction", "isotopes_in_r²SCAN": [{"change": "D in place of H at H#2", "wavenumber_cm⁻¹": 1647, "shift_cm⁻¹": -595.2, "ratio_of_H's_to_D's": 1.361}, {"change": "¹³C in place of ¹²C at C#1", "wavenumber_cm⁻¹": 2236, "shift_cm⁻¹": -6.5}], "anharmonic_in_r²SCAN": {"fundamental_cm⁻¹": "not given, as the stretch pulls on the neighbours too hard for one coordinate to describe it, which makes its harmonic value rough too", "change_in_C#1–H#2_in_Å_and_energy_in_eV": ["-0.324 2.291", "-0.162 0.361", "0.000 0.000", "0.162 0.134", "0.324 0.301", "0.485 0.394", "0.647 0.545", "0.809 1.065"]}, "by_method_with_64_sites_and_one_k_point_cm⁻¹": {"r²SCAN": 2256, "HSE06": 2390, "PBEsol": 2238, "RPBE": 2270}, "methods'_range_as_%_of_their_mean": 6.6}, {"r²SCAN_wavenumber_cm⁻¹": 1001, "degeneracy": 2, "split_in_this_cell_into_cm⁻¹": [1003, 998], "lies": "93% above the host's phonon bands", "motion": "H#2 moves across its bond to C#1: a bend, or wag.", "shares_of_its_kinetic_energy": {"H#2": 0.91, "C#1": 0.08}, "isotopes_in_r²SCAN": [{"change": "D in place of H at H#2", "no_value": "It then mixes with other modes, or no longer counts as local."}, {"change": "¹³C in place of ¹²C at C#1", "wavenumber_cm⁻¹": 998, "shift_cm⁻¹": -2.9}], "by_method_with_64_sites_and_one_k_point_cm⁻¹": {"r²SCAN": 1014, "HSE06": 1026, "PBEsol": 941, "RPBE": 964}, "methods'_range_as_%_of_their_mean": 8.6}, {"r²SCAN_wavenumber_cm⁻¹": 657, "degeneracy": 2, "split_in_this_cell_into_cm⁻¹": [663, 650], "lies": "26% above the host's phonon bands", "shares_of_its_kinetic_energy": {"C#1": 0.71, "Si#3": 0.08, "Si#4": 0.08, "Si#5": 0.07, "H#2": 0.06}, "isotopes_in_r²SCAN": [{"change": "D in place of H at H#2", "wavenumber_cm⁻¹": 622, "shift_cm⁻¹": -34.8, "ratio_of_H's_to_D's": 1.056}, {"change": "¹³C in place of ¹²C at C#1", "wavenumber_cm⁻¹": 638, "shift_cm⁻¹": -18.3}], "by_method_with_64_sites_and_one_k_point_cm⁻¹": {"r²SCAN": 669, "HSE06": 688, "PBEsol": 668, "RPBE": 663}, "methods'_range_as_%_of_their_mean": 3.7}, {"r²SCAN_wavenumber_cm⁻¹": 543, "degeneracy": 1, "lies": "5% above the host's phonon bands", "shares_of_its_kinetic_energy": {"C#1": 0.45, "Si#4": 0.11, "Si#5": 0.1, "Si#3": 0.1, "H#2": 0.04}, "moves_for_a_longest_of_1": {"C#1": "0.59 -0.54 -0.59", "H#2": "0.57 -0.52 -0.57", "Si#3": "-0.22 0.21 0.05", "Si#4": "-0.05 0.22 0.22", "Si#5": "-0.22 0.03 0.22"}, "changes_of_bonds_with_those_moves": {"C#1–Si#3": 0.35, "C#1–Si#4": 0.35, "C#1–Si#5": 0.42}, "direction_of_C#1's_move": "3° from a ⟨111⟩ direction", "isotopes_in_r²SCAN": [{"change": "D in place of H at H#2", "wavenumber_cm⁻¹": 535, "shift_cm⁻¹": -8.5, "ratio_of_H's_to_D's": 1.016}, {"change": "¹³C in place of ¹²C at C#1", "wavenumber_cm⁻¹": 534, "shift_cm⁻¹": -8.8}]}], "light_atoms_in_r²SCAN": [{"atom": "H#2", "neighbours_Å": {"C#1": 1.143}, "principal_axes": [{"axis": "-0.58 0.57 0.58", "force_constant_eV/Å²": 17.3, "own_wavenumber_cm⁻¹": 2160, "quartiles_cm⁻¹": [2240, 2240, 2240]}, {"axis": "0.73 0.04 0.69", "force_constant_eV/Å²": 3.49, "own_wavenumber_cm⁻¹": 971, "quartiles_cm⁻¹": [1000, 1000, 1000]}, {"axis": "-0.36 -0.82 0.44", "force_constant_eV/Å²": 3.47, "own_wavenumber_cm⁻¹": 967, "quartiles_cm⁻¹": [1000, 1000, 1000]}], "harmonic_zero_point_energy_saved_by_D_meV": 73}, {"atom": "C#1", "neighbours_Å": {"H#2": 1.143, "Si#3": 1.95, "Si#4": 1.951, "Si#5": 1.961}, "principal_axes": [{"axis": "-0.58 0.58 0.58", "force_constant_eV/Å²": 25.8, "own_wavenumber_cm⁻¹": 765, "quartiles_cm⁻¹": [430, 540, 540]}, {"axis": "0.70 -0.01 0.71", "force_constant_eV/Å²": 18.0, "own_wavenumber_cm⁻¹": 639, "quartiles_cm⁻¹": [660, 660, 660]}, {"axis": "-0.41 -0.82 0.40", "force_constant_eV/Å²": 17.3, "own_wavenumber_cm⁻¹": 626, "quartiles_cm⁻¹": [650, 650, 650]}]}], "bonds_by_method_with_64_sites_and_one_k_point_Å": {"C#1–H#2": {"r²SCAN": 1.142, "HSE06": 1.133, "PBEsol": 1.154, "RPBE": 1.145}}, "host_crystal": {"primitive_cell_Å": ["0.0000 2.7221 -2.7221", "-2.7221 -2.7221 0.0000", "0.0000 2.7221 2.7221"], "supercell_matrices": {"216 sites": [[-3, -6, -3], [-3, 0, 3], [-3, 0, -3]], "64 sites": [[-2, -4, -2], [-2, 0, 2], [-2, 0, -2]]}}, "run_times": ["r²SCAN relaxation, force constants and local modes, in VASP, in the main cell (217 atoms): 6,089 s on 32 vCPUs (AMD EPYC).", "r²SCAN relaxation and displacements, in VASP, in the small cell (65 atoms): 305 s on 16 vCPUs (AMD EPYC).", "HSE06 relaxation and displacements, in VASP, in the small cell (65 atoms): 674 s on 16 vCPUs (AMD EPYC).", "PBEsol relaxation and displacements, in VASP, in the small cell (65 atoms): 157 s on 16 vCPUs (Intel Xeon).", "RPBE relaxation and displacements, in VASP, in the small cell (65 atoms): 175 s on 16 vCPUs (Intel Xeon).", "r²SCAN single point at another spin, in VASP, in the small cell (65 atoms): 67 s on 16 vCPUs (AMD EPYC)."]}